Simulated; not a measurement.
{"formula": "Mg4B6O13", "space_group": "I-43m", "property": "surface energy and band edges", "of": {"face": "(3 1 0)", "terminations": ["O (out of 3 O), with O at 0.24 Å beneath it as cut", "2 O (out of 3 O), with O at 0.25 Å beneath it as cut"]}, "method": {"name": "r²SCAN on a slab", "program": "dft"}, "notes": ["The cut shares one plane's atoms unevenly between the two sides, and a face that ends in a whole plane can have very different values.", "The slab's two sides differ, so its energy and stress are their means, and any pair of numbers is in the order of the terminations.", "The slab is bare and stoichiometric. A learned potential (PET-OMat) chose its cut.", "The remaining notes are on the crystal's structure and ground state.", "The gap in r²SCAN is typically 20 to 30% too narrow, by our tests."], "caution": "Some of these results are doubtful; see the notes after them.", "structure": {"cell": {"a": 7.48}, "sites": [["Mg", "8c", 0.1552, 0.1552, 0.1552], ["B", "12d", 0.25, 0.5, 0], ["O", "2a", 0, 0, 0], ["O", "24g", 0.1408, 0.1408, 0.4164]], "relaxed_in": "r²SCAN", "starting_structure": "a guess, made by putting other elements into another crystal's structure, and relaxing or resizing it with learned potentials", "slab": {"atoms": 184, "thickness_A": 18.9, "surface_cell": {"a": 7.48, "b": 12.4, "gamma": 107.5}}}, "values": {"mean_surface_energy_J_per_m2": null, "ionisation_energy_eV": null, "electron_affinity_eV": null}, "ground_state": {"method": "r²SCAN", "program": "dft", "energy_above_hull_meV_per_atom": 19, "magnetic_order": "none"}, "notes_on_the_results": {"notes": ["As cut, the slab has an electric field inside, from a polar cut or from charge that passes between its sides, and it wasn't relaxed. Another termination of this face needn't have one. Such a field tilts a slab's levels, and makes its energy depend on its thickness. So its figures are unreliable, and none is given as a value.", "The cut breaks 6.8 B–O (1.47 Å) and 6.8 Mg–O (1.96 to 2.01 Å) bonds per nm², for the two new faces together."], "on_the_method": {"known_error": "None applies, since it gives no value."}}, "run_times": {"this_property": ["The learned potential PET-OMat, first guess at the structure, which DFT may not use (23 atoms): 14 s on 4 vCPUs (AMD EPYC).", "The learned potential PET-OMat, screening and relaxations of candidate slabs, 5 runs: from 89 s (at most 128 atoms, 1 face) to 6.8 min (at most 128 atoms, 5 faces) on 16 vCPUs, summing to 16 min.", "r²SCAN relaxation in a fixed cell, 4 runs (9 k-points, cell with vacuum): from 19 s (46 atoms, 7 steps) to 1.9 min (115 atoms, 8 steps) on 16 vCPUs, summing to 3.5 min.", "r²SCAN single point, 15 runs: from 16 s (69 atoms, 9 k-points, cell with vacuum) to 8.0 min (184 atoms, 40 k-points, cell with vacuum) on 16 vCPUs (AMD EPYC), summing to 34 min.", "r²SCAN single point, 5 runs: from 12 s (23 atoms, 64 k-points) to 55 s (23 atoms, 66 k-points) on 4 vCPUs, summing to 2.0 min.", "r²SCAN single point with band energies, 2 runs (cell with vacuum): 39 s (69 atoms, 16 k-points, bands at 20 k-points) and 83 s (115 atoms, 9 k-points, bands at 16 k-points) on 16 vCPUs (AMD EPYC).", "r²SCAN single point with band energies, 2 runs (23 atoms, bands at 1 k-point): 5 s (3×3×3 k-mesh) and 6 s (32 k-points) on 4 vCPUs (AMD EPYC).", "HSE06 single point with band energies (23 atoms, 3×3×3 k-mesh, bands at 1 k-point): 11 s on 16 vCPUs (AMD EPYC).", "HSE06 single point (46 atoms, 4 k-points, cell with vacuum): 27 s on 16 vCPUs (AMD EPYC).", "Together these used 15 vCPU-hours.", "These runs were for 6 cuts of its faces together."]}}